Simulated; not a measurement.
{"formula": "RaLa2CoS5", "space_group": "I4/mcm", "property": "Bader charges", "method": {"name": "r²SCAN, with Bader's analysis of the density", "program": "our DFT code", "known_error": "In our tests on over 100 crystals, our DFT code's and VASP's mean charges of an element differed by 0.01 e in the median, and by about 0.3 e at most, in perchlorates, where our DFT code's match a calculation with all the electrons."}, "notes": ["Sites are numbered by element in the order of the structure's list, and are given only where an element's atoms differ by 0.05 e or more.", "A Bader charge is not an oxidation state: in a salt it's usually smaller, and in an alloy it also counts how the atoms share the space.", "Our own script averages the atoms' charges, and gives any maximum of the density on a bond between two like atoms of a non-metal or metalloid to those atoms.", "The values leave out spin–orbit coupling.", "The remaining notes are on the crystal's structure and ground state.", "Nearly all the compounds of Ra from which the hull is built are copies of like elements' compounds, so a missing competing phase is likelier than usual.", "r²SCAN can choose the wrong magnetic order, or give one to a crystal that really has none."], "caution": "The crystal's structure or ground state is in some doubt; see the notes after the results.", "structure": {"cell": {"a": 8.029, "c": 13.708}, "sites": [["Ra", "4a", 0, 0, 0.25], ["La", "8h", 0.165, 0.665, 0], ["Co", "4b", 0, 0.5, 0.25], ["S", "4c", 0, 0, 0], ["S", "16l", 0.1449, 0.6449, 0.3639]], "relaxed_in": "r²SCAN", "starting_structure": "a guess, made by putting other elements into another crystal's structure, with its cell estimated from like compounds, by learned potentials and a fit to DFT's volumes"}, "values": {"mean_charges_e": {"Ra": 1.56, "La": 1.91, "Co": 0.89, "S": -1.25}, "charges_of_unlike_sites_e": {"S1": -1.31, "S2": -1.24}, "mean_basin_volumes_Å3": {"Ra": 29.5, "La": 20.4, "Co": 12.7, "S": 27.6}}, "ground_state": {"method": "r²SCAN", "program": "our DFT code", "energy_above_hull_meV_per_atom": 0, "magnetic_order": "antiferromagnetic"}, "notes_on_the_results": {"notes": ["The remaining notes are on the crystal's structure and ground state.", "Without a U, the gap in r²SCAN of a compound with moments on an open d shell can be several times too narrow."]}, "run_times": {"this_property": ["Our DFT code, r²SCAN single point with Bader charges (18 atoms, 5×5×5 k-mesh, spin-polarised): 21 s on 16 vCPUs (AMD EPYC)."]}}